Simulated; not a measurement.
{"formula": "K3Zn2PtO6", "space_group": "C2/m", "property": "magnetic ground state among collinear orders", "method": {"name": "r²SCAN", "program": "dft", "known_error": "On oxides and halides that come out as metals without a U in our tests, it told rightly whether a magnet has a net moment or is an antiferromagnet in 25 of 44, and gave moments to 32 of 38 that have no magnetic order. Its competing phases and elements may have used any of our builds. Put on one zero, their energies agreed within 0.13 meV per atom in nine of ten, but about one magnetic run in fifty ended in another state."}, "notes": ["The moments are spins alone, and a site's is that within a sphere whose radius is about 0.4 of its atom's shortest bond.", "A label such as O1 counts that element's sites, in the structure's order.", "The values with spin–orbit coupling rest on a further run, with no atom moved and the spins started along c. All the others leave it out.", "Without a U, r²SCAN can turn an insulating oxide or halide with moments into a metal.", "r²SCAN can give a metal moments that are too large, or that the real one lacks, and can choose the wrong order."], "caution": "Some of these results are doubtful; see the notes after them.", "structure": {"cell": {"a": 5.497, "b": 9.541, "c": 6.145, "beta": 107.21}, "sites": [["K", "2a", 0, 0, 0], ["K", "4g", 0, 0.3278, 0], ["Zn", "4h", 0, 0.1659, 0.5], ["Pt", "2d", 0, 0.5, 0.5], ["O", "4i", 0.2448, 0, 0.6788], ["O", "8j", 0.2169, 0.3428, 0.6746]], "relaxed_in": "r²SCAN", "starting_structure": "a guess, made by putting other elements into a known structure and scaling its cell"}, "values": {"magnetic_order": "ferromagnetic", "kind_of_order_is_decided_in_this_method": false, "net_moment_μB_per_formula_unit": 1.0, "magnetisation_T": 0.076, "site_moments_μB": {"Pt": 0.27, "O1": 0.09, "O2": 0.1}, "spin_polarisation_at_fermi_level_percent": -99, "whole_band_gap_of_the_insulating_spin_eV": 3.02, "with_spin_orbit": {"sizes_of_spin_moments_μB": {"Pt": 0.2}, "net_spin_moment_μB_per_formula_unit": 0.74}, "without_it_on_the_same_k_points": {"sizes_of_spin_moments_μB": {"Pt": 0.27}, "net_spin_moment_μB_per_formula_unit": 1.0}, "list_of_orders": [{"order": "parallel spins", "energy_meV_per_magnetic_atom": 0}, {"order": "spins opposed in all of the Pt–Pt pairs at 6.15 Å", "energy_meV_per_magnetic_atom": 2.0}, {"order": "no moments", "energy_meV_per_magnetic_atom": 57}]}, "ground_state": {"method": "r²SCAN", "program": "dft", "energy_above_hull_meV_per_atom": 46}, "notes_on_the_results": {"notes": ["By their coarse meshes of k-points, the list's energies can be several meV off.", "The polarisation is averaged over about 0.1 eV, and is negative since it favours the minority spin.", "The magnetic order is undecided, since the lowest states are too close to rank with confidence. One of them has opposed spins and no net moment, and the values are for another.", "This is the lowest state found from seven collinear starts. The list's distances and energies, per Pt, are from rougher runs with fewer k-points, on the structure relaxed from parallel spins. With the full k-points, and relaxed only where that promised a gain, the best other state lies 1.4 meV per Pt higher.", "The ground state's Fermi level lies about 0.3 eV below a gap of about 2.6 eV, with 1 hole between them for every 12 atoms. It is a half-metal, with its gap in the majority spin.", "Spin–orbit coupling takes the ground state's density of states at the Fermi level from 0.43 to 0.55 per eV per atom."]}}